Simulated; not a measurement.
{"formula": "LaFeGeN", "space_group": "P4/nmm", "property": "orbital make-up of the electronic states", "method": {"name": "r²SCAN, with Löwdin's projections of the states", "program": "our DFT code", "known_error": "In our tests on 61 crystals, our DFT code and VASP agreed within 0.05 eV on a centre and 1 point on a share nine times in ten, but another choice of orbitals often changes a share by 10 to 60% of itself, and typically moves a centre by 0.1 eV, or by 0.3 for an early metal's d and 0.7 for a metal's p."}, "notes": ["Our DFT code projects the states on free atoms' orbitals, made orthogonal by Löwdin's method, and our own script averages over energy, so counts and shares are approximate.", "A shell's centre is the mean energy of the middle 80% of its filled states, over all its element's atoms, and its marks are the means around their 10% and 90% points. Its count includes its share of the bonds, so a formally empty shell has one too.", "What a shell has below the lowest energy that is counted, as in the 2s bands of N, O and F, is left out, so its count can be short.", "Energies are from the Fermi level, and states are counted down to −12 eV, or −17 for Ge 4s. A shell may have gaps between its marks, so its centre is a mean and needn't be a level. Weight in a distant band can pull a mark far out, and the centre too.", "Densities of states are of both spins, and are converged to about 5%, except beside narrow peaks and in dips. Those at the Fermi level are averaged over about 0.1 eV, so beside a steep edge they take in its tail.", "The rest of the states lies in shells that aren't named, such as most elements' outer s, or in no orbital, as between the atoms. Most metals' empty p shells aren't projected on, so their neighbours' counts and shares take in part of that weight.", "The d shell of La is wide enough to take in part of the neighbours' states, so its weight in the filled states and at the Fermi level can be too high.", "The f shell of La is empty in the free atom, so its count is mixed in from other states, and its weight in the filled states and at the Fermi level depends much on the projection.", "The remaining notes are on the crystal's structure and ground state.", "r²SCAN can give a metal moments that are too large, or that the real one lacks, and can choose the wrong order."], "structure": {"origin_choice": 2, "cell": {"a": 3.823, "c": 8.977}, "sites": [["La", "2c", 0.25, 0.25, 0.3504], ["Fe", "2a", 0.75, 0.25, 0], ["Ge", "2c", 0.25, 0.25, 0.8365], ["N", "2c", 0.25, 0.25, 0.6223]], "relaxed_in": "r²SCAN", "starting_structure": "a guess, made by putting other elements into another crystal's structure, and relaxing or resizing it with learned potentials"}, "values": {"filled_shells": {"La 5d": {"electrons_per_atom": 1.6, "centre_eV": -3.14, "lower_mark_eV": -6.4, "upper_mark_eV": -0.7}, "La 4f": {"electrons_per_atom": 0.2, "centre_eV": -2.28, "lower_mark_eV": -5.0, "upper_mark_eV": -0.5}, "Fe 3d": {"electrons_per_atom": 6.8, "centre_eV": -2.51, "lower_mark_eV": -4.3, "upper_mark_eV": -0.7}, "Ge 4s": {"electrons_per_atom": 1.3, "centre_eV": -8.9, "lower_mark_eV": -12.2, "upper_mark_eV": -5.2}, "Ge 4p": {"electrons_per_atom": 2.7, "centre_eV": -3.44, "lower_mark_eV": -5.8, "upper_mark_eV": -1.0}, "N 2p": {"electrons_per_atom": 4.0, "centre_eV": -3.39, "lower_mark_eV": -5.1, "upper_mark_eV": -1.7}}, "states_at_the_fermi_level_per_eV_per_atom": 0.33, "mean_states_per_eV_per_atom_in_ranges_from_the_fermi_level": {"−1.5 to 0 eV": 0.52, "−0.3 to 0 eV": 0.36, "0 to 0.3 eV": 0.28, "0 to 1.5 eV": 0.47}, "shares_at_the_fermi_level_percent": {"Fe 3d": 48, "La 5d": 19, "Ge 4p": 18, "N 2p": 5, "La 4f": 4, "Ge 4s": 1, "the rest": 5}, "states_at_the_fermi_level_per_eV_per_atom_of_its_element": {"La 5d": 0.25, "La 4f": 0.049, "Fe 3d": 0.63, "Ge 4s": 0.019, "Ge 4p": 0.23, "N 2p": 0.062}}, "ground_state": {"method": "r²SCAN", "program": "our DFT code", "energy_above_hull_meV_per_atom": 0, "magnetic_order": "ferromagnetic"}, "notes_on_the_results": {"notes": ["Within 1.5 eV of the Fermi level the density of states, per eV and atom and averaged over about 0.1 eV, is highest (1.10) at +1.30 eV. Within 1.5 eV of the Fermi level it is lowest (0.18) at +0.40 eV."]}, "run_times": {"this_property": ["Our DFT code, r²SCAN single point with density of states (8 atoms, 324 k-points, 2,312-point k-mesh for the density of states, spin-polarised): 32 s on 16 vCPUs (AMD EPYC)."]}}